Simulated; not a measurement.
{"material": "Fm-3m CrN(100) on Pm-3m Mg₃NF₃(100)", "family": "junctions of semiconductors and insulators", "design": {"substrate": "Mg3NF3", "film": "CrN", "fit": 1}, "method": "One abrupt interface between two stoichiometric slabs in vacuum, at 0 K, with the film strained to the substrate. Indices are on the axes of each space group's standard setting. Each crystal was relaxed beforehand in r²SCAN+rVV10 in VASP. The learned potential PET-MAD ranked its faces and endings, and with D3 chose the arrangement, and but for magnetic metals and some other magnets set the film's thinning and inner displacements and each slab's far face, which DFT holds as they are. r²SCAN+rVV10 in our DFT code (PAW, 480 eV, dipole correction) relaxed up to 6 Å on each side of the interface, and the same atoms of each slab alone, for up to three pairs of endings. The values are those of the pair with the highest work of separation less the cost of its two cuts, which is the potential's less what the bare slabs gain in DFT. Band edges are those of the unstrained bulk crystals in HSE06, plus any spin–orbit shift from r²SCAN in VASP, lined up by the atoms' potentials in each slab's middle, and followed to the interface along any field there.", "check_against_measurements": {"summary": "The valence offsets were compared with published measurements on 103 pairs, whatever face was measured, and the conduction offsets on 40, many of them derived from measured gaps. They were 0.91 and 0.93 eV off (root mean square). Half of the valence offsets were within 0.38 eV, but 19 missed by over 1 eV, and the worst by 3.9 eV. Sorted afterwards, those with a face that is said to be made neutral by a partly filled plane, or with a warning of a field, did no better than predicting no change, and those with a gap of over 6 eV were about 1.2 eV off. The work and the dipole are unchecked. About a fifth of the library was added after this comparison: most of its magnets, ordered alloys and semimetals, every crystal of over 24 atoms, and those with Pr, Nd or a noble gas.", "properties": {"valence offset": {"bar": "missed, with a mean error in a change of 0.92 eV, against a bar of 0.35 and 1.76 for predicting no change", "least_change_taken_as_resolved": "0.95 eV"}, "conduction offset": {"bar": "missed, with a mean error in a change of 0.70 eV, against a bar of 0.35 and 1.42 for predicting no change", "least_change_taken_as_resolved": "0.95 eV"}}}, "known_limit": "Our DFT code often warns that a k-mesh, which is shifted off Γ, lacks the crystal's symmetry. For 107 bulk crystals with that warning, the HSE06 gaps were within 0.1 eV of VASP's. Its effect on the slabs is untested.", "warnings": ["Real CrN has another antiferromagnetic order than this one.", "HSE06 can miss a magnet's gap by over 1 eV. It makes those of iron(III)'s and chromium(III)'s oxides too wide, and those of manganese(II)'s compounds too narrow.", "Nothing tests how far the two crystals would react in time, or whether this interface could be grown. Other faces, endings or oxygen contents can give very different values."], "substrate": {"formula": "Mg3NF3", "space_group": "Pm-3m", "lattice_lengths_A": [4.181, 4.181, 4.181], "face": "(100)", "cells_in_the_ending": 1, "outer_planes_before_relaxing": "Mg₂NF, MgF₂ at 2.1 Å", "on_the_relaxed_bare_face": "each element's outermost atom lies at a depth of 0.0 Å for F, 0.2 Å for Mg and 0.2 Å for N", "hse06_gap_eV": 5.48, "r2scan_rvv10_gap_without_spin_orbit_coupling_eV": 4.52, "spin_orbit_coupling_included": false, "bare_ionisation_energy_eV": 6.04, "bare_electron_affinity_eV": 0.56}, "film": {"formula": "CrN", "space_group": "Fm-3m", "lattice_lengths_A": [4.15, 4.15, 4.15], "face": "(100)", "cells_in_the_ending": 1, "outer_planes_before_relaxing": "Cr₂N₂, Cr₂N₂ at 2.1 Å", "on_the_relaxed_bare_face": "each element's outermost atom lies at a depth of 0.0 Å for N and 0.1 Å for Cr", "space_group_note": "The group is that without the spins. The cell was relaxed in a magnetic order of lower symmetry.", "note": "The lattice lengths are the unstrained crystal's, and the bare levels the strained film's.", "hse06_gap_eV": 1.62, "r2scan_rvv10_gap_without_spin_orbit_coupling_eV": 0.29, "spin_orbit_coupling_included": false, "bare_ionisation_energy_eV": 4.97, "bare_electron_affinity_eV": 3.35}, "fit": "2 cells of CrN(100) on 2 of Mg₃NF₃(100), with [011] along [011], in 35.0 Å² and 158 atoms; the film is strained by +2.6% and −1.0% in the plane and −0.9% along its normal", "values": {"valence_offset_eV": 2.12, "conduction_offset_eV": -1.74, "work_of_separation_J_per_m2": 2.72, "shortest_distance_across_A": 2.13, "interface_dipole_eV": 1.05, "alignment": "straddling (type I), with the lower conduction edge in CrN and the higher valence edge in CrN"}, "standard_errors": {}, "definitions": {"valence_offset_eV": "The film's valence edge less the substrate's.", "conduction_offset_eV": "The film's conduction edge less the substrate's.", "work_of_separation_J_per_m2": "The energy to part the interface into two relaxed slabs, with the film still strained.", "shortest_distance_across_A": "The shortest distance between an atom of the substrate and one of the film.", "interface_dipole_eV": "How far joining raises the film's levels against the substrate's, from where a common vacuum level puts them."}, "search": ["the learned potential PET-MAD, with D3's dispersion, relaxed 32 placings of 2 pairs of endings, and has a work of separation of 2.78 J/m² for this one", "Mg₃NF₃ ends, before relaxing and in one cell of its face, in Mg₂NF, MgF₂ at 2.1 Å", "CrN ends, before relaxing and in one cell of its face, in Cr₂N₂, Cr₂N₂ at 2.1 Å", "the potential has no spin, and was given Al in place of Cr", "in the search, magnetic CrN kept its bulk's structure throughout"], "other_endings": ["in the same DFT with Mg₃NF₃ ending in MgF₂, Mg₂NF at 2.1 Å, which ranks 0.86 J/m² behind: valence offset +2.01 eV, conduction offset −1.86 eV, dipole +1.65 eV and work of separation 1.86 J/m², with a bare ionisation energy of 5.32 eV for Mg₃NF₃ and N–Mg nearest across (its joined cell's furthest atom, of N, moved 0.06 Å)"], "bonding": "shortest distance across 2.13 Å (Cr–N, the film's atom first); contacts within 1.17 times their covalent radii and 0.7 Å of both atoms' shortest: Cr–N 5.7 per nm² at 2.13 Å, N–Mg 11.4 per nm² at 2.15 Å, Cr–F 5.7 per nm² at 2.23 Å", "magnetism": ["bulk CrN is antiferromagnetic, with 2.8 µB on Cr, which came lowest from 3 collinear starts in VASP's r²SCAN before it was relaxed, by 23 meV for each magnetic atom; longer and non-collinear orders weren't tried, and the real crystal's may differ", "in our DFT code's spheres, which differ from VASP's, its magnetic atoms nearest the interface have 2.2 to 2.4 µB on Cr, against 2.3 µB on Cr at the bare face; inside the slab they have 2.4 µB on Cr", "CrN's cells are counted as magnetic ones, and its slab's moments needn't cancel", "with spins started as in the bulk, the joined cell has 0.0 µB, and its parts 0.0"], "moments_of_the_structures_atoms_bohr_magnetons": [0.0, 0.0, 0.0, -0.0, 0.0, 0.0, 0.0, 0.0, -0.0, 0.0, -0.0, 0.0, -0.0, -0.0, 0.0, 0.0, 0.0, 0.0, -0.0, -0.0, -0.0, -0.0, 0.0, -0.0, 0.0, -0.0, -0.0, -0.0, -0.0, 0.0, -0.0, -0.0, 0.0, 0.0, 0.0, -0.0, 0.0, 0.0, 0.0, -0.0, -0.0, -0.0, -0.0, 0.0, -0.0, 0.0, -0.0, 0.0, 0.0, -0.0, 0.0, 0.0, -0.0, 0.0, -0.0, 0.0, 0.0, -0.0, 0.0, -0.0, 0.0, 0.0, 0.0, 0.0, -0.0, 0.0, 0.0, -0.0, -0.0, -0.0, 2.42, 0.0, -2.42, -0.0, 2.35, 0.04, -2.35, -0.04, 2.36, -0.0, -2.36, 0.0, 2.36, -0.0, -2.36, 0.0, 2.36, 0.0, -2.36, -0.0, 2.36, 0.0, -2.36, -0.0, 2.36, 0.0, -2.36, -0.0, 2.36, -0.0, -2.36, 0.0, 2.35, -0.0, -2.37, 0.0, 2.35, -0.01, -2.35, 0.02, 2.24, -0.0, -2.41, 0.0, 2.42, 0.0, -2.42, -0.0, 2.35, 0.04, -2.35, -0.04, 2.36, -0.0, -2.36, 0.0, 2.36, -0.0, -2.36, 0.0, 2.36, 0.0, -2.36, -0.0, 2.36, 0.0, -2.36, -0.0, 2.36, 0.0, -2.36, -0.0, 2.36, 0.0, -2.36, 0.0, 2.37, -0.0, -2.35, 0.0, 2.35, -0.02, -2.35, 0.01, 2.41, -0.0, -2.24, 0.0], "structure": {"cell_A": [[4.181, 4.181, 0.0], [-4.181, 4.181, 0.0], [0.0, 0.0, 56.0]], "symbols": "Mg F F Mg Mg N F Mg F F Mg Mg N F Mg F F Mg Mg N F Mg F F Mg Mg N F Mg F F Mg Mg N F Mg F F Mg Mg N F Mg F F Mg Mg N F Mg F F Mg Mg N F Mg F F Mg Mg N F Mg F F Mg Mg N F Cr N Cr N Cr N Cr N Cr N Cr N Cr N Cr N Cr N Cr N Cr N Cr N Cr N Cr N Cr N Cr N Cr N Cr N Cr N Cr N Cr N Cr N Cr N Cr N Cr N Cr N Cr N Cr N Cr N Cr N Cr N Cr N Cr N Cr N Cr N Cr N Cr N Cr N Cr N Cr N Cr N Cr N Cr N Cr N", "substrate_atoms": 70, "positions_from_the_learned_potential_A": [[2.09, 2.09, 7.3], [-2.1, 4.18, 7.23], [-0.0, 2.09, 7.23], [-0.0, 2.09, 9.32], [-2.1, 4.18, 9.32], [2.09, 2.09, 9.35], [4.18, 4.18, 9.36], [2.09, 2.09, 11.44], [-2.09, 4.18, 11.44], [-0.0, 2.09, 11.44], [0.0, 2.09, 13.54], [-2.09, 4.18, 13.54], [2.09, 2.09, 13.54], [0.0, 0.0, 13.54], [2.09, 2.09, 15.63], [-2.09, 4.18, 15.63], [0.0, 2.09, 15.63], [0.0, 2.09, 17.72], [-2.09, 4.18, 17.72], [2.09, 2.09, 17.72], [0.0, 0.0, 17.72], [2.09, 2.09, 19.81], [-2.09, 4.18, 19.81], [0.0, 2.09, 19.81], [0.0, 2.09, 21.9], [-2.09, 4.18, 21.9], [-2.09, 6.27, 21.91], [-4.18, 4.18, 21.92], [-2.09, 6.27, 24.0], [-2.09, 4.18, 24.01], [0.0, 2.09, 24.01], [0.0, 2.09, 26.12], [-2.09, 4.18, 26.12], [-2.09, 6.27, 26.08], [0.0, 0.0, 26.19], [2.09, 6.27, 7.3], [2.08, 4.18, 7.23], [-0.0, 6.27, 7.23], [-0.0, 6.27, 9.32], [2.09, 4.18, 9.32], [2.09, 6.27, 9.35], [-0.0, 4.18, 9.36], [2.09, 6.27, 11.44], [2.09, 4.18, 11.44], [-0.0, 6.27, 11.44], [-0.0, 6.27, 13.54], [2.09, 4.18, 13.54], [-2.09, 2.09, 13.54], [0.0, 4.18, 13.54], [-2.09, 2.09, 15.63], [2.09, 4.18, 15.63], [-0.0, 6.27, 15.63], [-0.0, 6.27, 17.72], [2.09, 4.18, 17.72], [-2.09, 2.09, 17.72], [0.0, 4.18, 17.72], [-2.09, 2.09, 19.81], [2.09, 4.18, 19.81], [-0.0, 6.27, 19.81], [0.0, 6.27, 21.9], [2.09, 4.18, 21.9], [-2.09, 2.09, 21.91], [0.0, 4.18, 21.92], [-2.09, 2.09, 24.0], [2.09, 4.18, 24.01], [0.0, 6.27, 24.01], [0.0, 6.27, 26.12], [2.09, 4.18, 26.12], [-2.09, 2.09, 26.08], [0.0, 4.18, 26.19], [-0.74, 4.93, 48.77], [1.35, 4.93, 48.77], [1.35, 2.84, 48.77], [-0.74, 7.02, 48.77], [1.42, 4.86, 46.72], [1.42, 2.77, 46.72], [-0.67, 6.95, 46.72], [-0.67, 4.86, 46.72], [1.5, 2.69, 44.67], [-0.59, 6.87, 44.67], [-0.59, 4.78, 44.67], [1.5, 4.78, 44.67], [-0.52, 6.8, 42.61], [-0.52, 4.71, 42.61], [1.57, 4.71, 42.61], [1.57, 2.62, 42.61], [-0.44, 4.63, 40.56], [1.65, 4.63, 40.56], [1.65, 2.54, 40.56], [-0.44, 6.72, 40.56], [1.73, 4.56, 38.5], [1.73, 2.46, 38.5], [-0.36, 6.65, 38.5], [-0.36, 4.56, 38.5], [1.8, 2.39, 36.45], [-0.29, 6.57, 36.45], [-0.29, 4.48, 36.45], [1.8, 4.48, 36.45], [-0.21, 6.49, 34.4], [-0.21, 4.4, 34.4], [1.88, 4.4, 34.4], [1.88, 2.31, 34.4], [-0.14, 4.33, 32.34], [1.95, 4.33, 32.34], [1.95, 2.24, 32.34], [-0.14, 6.42, 32.34], [2.03, 4.25, 30.29], [2.03, 2.16, 30.29], [-0.06, 6.34, 30.29], [-0.06, 4.25, 30.29], [-4.17, 4.18, 28.23], [0.01, 6.27, 28.23], [-2.08, 2.09, 28.23], [2.1, 4.18, 28.23], [-2.83, 2.84, 48.77], [-0.74, 2.84, 48.77], [-0.74, 0.75, 48.77], [-2.83, 4.93, 48.77], [-0.67, 2.77, 46.72], [-0.67, 0.68, 46.72], [-2.76, 4.86, 46.72], [-2.76, 2.77, 46.72], [-0.59, 0.6, 44.67], [-2.68, 4.78, 44.67], [-2.68, 2.69, 44.67], [-0.59, 2.69, 44.67], [-2.61, 4.71, 42.61], [-2.61, 2.62, 42.61], [-0.52, 2.62, 42.61], [-0.52, 0.53, 42.61], [-2.53, 2.54, 40.56], [-0.44, 2.54, 40.56], [-0.44, 0.45, 40.56], [-2.53, 4.63, 40.56], [-0.36, 2.46, 38.5], [-0.36, 0.37, 38.5], [-2.46, 4.56, 38.5], [-2.46, 2.46, 38.5], [-0.29, 0.3, 36.45], [-2.38, 4.48, 36.45], [-2.38, 2.39, 36.45], [-0.29, 2.39, 36.45], [-2.3, 4.4, 34.4], [-2.3, 2.31, 34.4], [-0.21, 2.31, 34.4], [-0.21, 0.22, 34.4], [-2.23, 2.24, 32.34], [-0.14, 2.24, 32.34], [-0.14, 0.15, 32.34], [-2.23, 4.33, 32.34], [-0.06, 2.16, 30.29], [-0.06, 0.07, 30.29], [-2.15, 4.25, 30.29], [-2.15, 2.16, 30.29], [-2.08, 6.27, 28.23], [-2.08, 4.18, 28.23], [0.01, 4.18, 28.23], [0.01, 2.09, 28.23]], "relaxed_positions_A": [[2.09, 2.09, 7.3], [-2.1, 4.18, 7.23], [-0.0, 2.09, 7.23], [-0.0, 2.09, 9.32], [-2.1, 4.18, 9.32], [2.09, 2.09, 9.35], [4.18, 4.18, 9.36], [2.09, 2.09, 11.44], [-2.09, 4.18, 11.44], [-0.0, 2.09, 11.44], [0.0, 2.09, 13.54], [-2.09, 4.18, 13.54], [2.09, 2.09, 13.54], [0.0, 0.0, 13.54], [2.09, 2.09, 15.63], [-2.09, 4.18, 15.63], [0.0, 2.09, 15.63], [0.0, 2.09, 17.72], [-2.09, 4.18, 17.72], [2.09, 2.09, 17.72], [0.0, 0.0, 17.72], [2.09, 2.09, 19.81], [-2.09, 4.18, 19.81], [0.0, 2.09, 19.81], [0.0, 2.09, 21.9], [-2.09, 4.18, 21.9], [-2.09, 6.27, 21.9], [-4.18, 4.18, 21.91], [-2.09, 6.27, 23.99], [-2.09, 4.18, 24.0], [0.0, 2.09, 24.0], [0.0, 2.09, 26.12], [-2.08, 4.18, 26.12], [-2.09, 6.27, 26.06], [0.0, 0.0, 26.16], [2.09, 6.27, 7.3], [2.08, 4.18, 7.23], [-0.0, 6.27, 7.23], [-0.0, 6.27, 9.32], [2.09, 4.18, 9.32], [2.09, 6.27, 9.35], [-0.0, 4.18, 9.36], [2.09, 6.27, 11.44], [2.09, 4.18, 11.44], [-0.0, 6.27, 11.44], [0.0, 6.27, 13.54], [2.09, 4.18, 13.54], [-2.09, 2.09, 13.54], [0.0, 4.18, 13.54], [-2.09, 2.09, 15.63], [2.09, 4.18, 15.63], [0.0, 6.27, 15.63], [0.0, 6.27, 17.72], [2.09, 4.18, 17.72], [-2.09, 2.09, 17.72], [0.0, 4.18, 17.72], [-2.09, 2.09, 19.81], [2.09, 4.18, 19.81], [0.0, 6.27, 19.81], [0.0, 6.27, 21.9], [2.09, 4.18, 21.9], [-2.09, 2.09, 21.9], [0.0, 4.18, 21.9], [-2.09, 2.09, 23.99], [2.09, 4.18, 24.0], [0.0, 6.27, 24.0], [0.0, 6.27, 26.12], [2.1, 4.18, 26.12], [-2.09, 2.09, 26.06], [0.0, 4.18, 26.15], [-0.74, 4.93, 48.82], [1.35, 4.93, 48.82], [1.35, 2.84, 48.82], [-0.74, 7.02, 48.82], [1.43, 4.85, 46.77], [1.43, 2.76, 46.77], [-0.66, 6.94, 46.77], [-0.66, 4.85, 46.77], [1.5, 2.69, 44.72], [-0.59, 6.87, 44.72], [-0.59, 4.78, 44.72], [1.5, 4.78, 44.72], [-0.51, 6.79, 42.66], [-0.51, 4.7, 42.66], [1.58, 4.7, 42.66], [1.58, 2.61, 42.66], [-0.44, 4.62, 40.61], [1.65, 4.62, 40.61], [1.65, 2.53, 40.61], [-0.44, 6.72, 40.61], [1.73, 4.55, 38.55], [1.73, 2.46, 38.55], [-0.36, 6.64, 38.55], [-0.36, 4.55, 38.55], [1.81, 2.38, 36.5], [-0.28, 6.56, 36.5], [-0.28, 4.47, 36.5], [1.81, 4.47, 36.5], [-0.21, 6.49, 34.45], [-0.21, 4.4, 34.45], [1.88, 4.4, 34.45], [1.88, 2.31, 34.45], [-0.13, 4.32, 32.4], [1.95, 4.33, 32.39], [1.95, 2.24, 32.37], [-0.14, 6.42, 32.39], [2.03, 4.25, 30.32], [2.02, 2.17, 30.31], [-0.06, 6.34, 30.32], [-0.08, 4.27, 30.32], [-4.15, 4.16, 28.38], [0.0, 6.27, 28.27], [-2.08, 2.08, 28.18], [2.09, 4.19, 28.27], [-2.83, 2.84, 48.82], [-0.74, 2.84, 48.82], [-0.74, 0.75, 48.82], [-2.83, 4.93, 48.82], [-0.66, 2.76, 46.77], [-0.66, 0.67, 46.77], [-2.75, 4.85, 46.77], [-2.75, 2.76, 46.77], [-0.59, 0.59, 44.72], [-2.68, 4.78, 44.72], [-2.68, 2.69, 44.72], [-0.59, 2.69, 44.72], [-2.6, 4.7, 42.66], [-2.6, 2.61, 42.66], [-0.51, 2.61, 42.66], [-0.51, 0.52, 42.66], [-2.53, 2.53, 40.61], [-0.44, 2.53, 40.61], [-0.44, 0.44, 40.61], [-2.53, 4.62, 40.61], [-0.36, 2.46, 38.55], [-0.36, 0.37, 38.55], [-2.45, 4.55, 38.55], [-2.45, 2.46, 38.55], [-0.28, 0.29, 36.5], [-2.38, 4.47, 36.5], [-2.38, 2.38, 36.5], [-0.28, 2.38, 36.5], [-2.3, 4.4, 34.45], [-2.3, 2.31, 34.45], [-0.21, 2.31, 34.45], [-0.21, 0.22, 34.45], [-2.23, 2.24, 32.37], [-0.14, 2.24, 32.39], [-0.13, 0.14, 32.4], [-2.23, 4.33, 32.39], [-0.06, 2.16, 30.32], [-0.08, 0.09, 30.32], [-2.15, 4.25, 30.32], [-2.16, 2.17, 30.31], [-2.08, 6.26, 28.18], [-2.09, 4.19, 28.27], [0.03, 4.16, 28.38], [0.0, 2.09, 28.27]], "largest_force_eV_per_A": 0.06}, "run_times": ["structure search with the learned potential PET-MAD and D3 (158 atoms): 200 s on 16 vCPUs (AMD EPYC).", "r²SCAN+rVV10 potentials and edges of a bulk crystal in our DFT code, 2 runs (4 to 7 atoms): 5 to 17 s each on 16 vCPUs (AMD EPYC, Intel Xeon).", "HSE06 band edges of a bulk crystal in our DFT code, 2 runs (4 to 7 atoms): 4 to 26 s each on 16 vCPUs (Intel Xeon).", "r²SCAN+rVV10 relaxation of a slab in our DFT code, 5 runs (70 to 158 atoms): 74 to 3,753 s each on 16 vCPUs (Intel Xeon).", "r²SCAN+rVV10 single point of a slab in our DFT code, 5 runs (70 to 158 atoms): 19 to 522 s each on 16 vCPUs (AMD EPYC)."]}